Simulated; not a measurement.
{"reaction": "Co(Me-amd)2 + HCOOH → Co(Me-amd)(HCOO) + HMe-amd", "what": "Protolysis in the gas: the HCOO of HCOOH takes the place of Me-amd on Co, and that leaves with its H.", "abbreviations": {"HMe-amd": "N,N'-dimethylacetamidine, C4H10N2", "Me-amd": "N,N'-dimethylacetamidinate, C4H9N2", "HCOO": "formate"}, "about": "One reaction of two uncharged molecules in the gas. The first is a precursor for atomic layer or chemical vapour deposition, a fragment of one or the product of its earlier exchanges, and the other a co-reactant, etchant, by-product or radical that it may meet. Such reactions run where doses overlap, and are only analogues of those on a surface. The reaction was listed by rule, so the same pair may react faster in another way, and its molecules may never have been made. Each is taken as a monomer, though some, such as BH3 and many of Al's, dimerise. Formulas show which atoms are joined, and no multiple bonds.", "method": {"program": "PySCF 2.15.1, in Gaussian basis sets with density fitting. Elements beyond Kr have scalar-relativistic core potentials, and lighter ones no relativity.", "search": "The learned potential OrbMol-v2 searched each molecule's shapes, conformers and spins. It sought the path from random guesses with the bonds half made, and by drawing the free molecules together, and followed each saddle down on both sides. Isomers of one complex are taken to interconvert freely.", "structures": "The lowest few forms of each molecule and the lowest path's saddles were relaxed in ωB97X-D3(BJ), in def2-TZVP with def2-SVP on C and H. So were that path's intermediates, and the reactants' complex and the deepest one where the potential binds them by over 34 kJ/mol, in one whole spin. That functional also gave the harmonic vibrations (by finite differences), the dipoles, the Mayer bond orders and the Hirshfeld charges, whose free atoms are spherical, spin-restricted Hartree–Fock ones.", "energies": "Single points on those structures in def2-TZVPD, with no counterpoise correction. ωB97M-V is the main method, and each molecule has the spin that is lowest in it. Open shells are unrestricted, and so is a singlet saddle, pair's complex or molecule with a partly filled d shell, where ωB97X-D3(BJ) finds that lower. Those states were tested for stability only in that functional, from which the others start. The d⁰ molecules of Cr, Ru and Os were tested too, unless a doubt says otherwise, but are taken as open shells only where all four functionals prefer that by 8 kJ/mol or more, since exact exchange favours it. Other singlet molecules are restricted and untested. r²SCAN has no exact exchange, and usually puts barriers too low. Spin–orbit coupling is left out, but for the levels of free O, OH and halogen atoms, which are from separate first-order PBE0 runs in our DFT code.", "thermal_terms": "Ideal gases at 1 bar, of rigid rotors with unscaled harmonic vibrations, each in one conformer. The entropy of modes under about 100 cm⁻¹ is damped by Grimme's formula. All the methods share these terms.", "rates": "Transition-state theory from the free reactants over each saddle, with Eckart's tunnelling. That is in series with their meeting, as hard spheres 5 Å across, and with the products' parting, by detailed balance with such a meeting (or for a single product, with its falling apart at kT/h). They're forward rates, in the limit of high pressure, with any complex in a steady state. An error of 10 kJ/mol changes one eightfold at 300 °C. The shared entropies' error can be tenfold too, and isn't in the spread."}, "known_errors": ["Against measurements on small molecules, ωB97M-V missed three of our five marks. Its reaction enthalpies are off by 7 kJ/mol on average (8%) in 27 cases with no transition metal, which passed, and by 20 (24%) in 14 with one, which missed. Its 16 rates of abstraction are off threefold on average, which passed. Its 12 other rates are off twentyfold, and their changes between like cases by 106%, which missed. The worst are its only two of transition metals: Ti(NMe2)4 with NH3 is ten million times too slow, for no known reason, and Fe(CO)4 with H2, which changes spin, 20,000 times too fast. Its 20 activation energies are off by 7 kJ/mol (42%), which missed. In that order CCSD(T), which lacks that Ti case, is off by 6%, 16%, elevenfold, eightfold and 21%. Four more cases have no calculated rate. Nearly all the rates are of silanes and germanes, and none is of Mo, W, Ru, Rh or Ir, nor of an exchange between centres, a silylation, an addition to an oxo or a transfer of O.", "In 47 random cases with a rate, most of them small, a separate search from other random starts gave one over ten times higher in 1 (2%), by 300,000 times, and over ten times lower in 2.", "DFT refines only the potential's lowest saddle for a stage, unless that fails. "], "molecules": {"Co(Me-amd)2": {"spin": "quartet", "other_spins_over_it_kJ_mol": {"doublet": {"ωB97M-V": 30.2, "PW6B95-D3(BJ)": 22.3, "PBE0-D3(BJ)": 30.6, "r²SCAN-D4": 2.8}}, "reacting_bonds": ["Co–N 2.03 Å, order 0.54; summed over that group's 2 donor atoms, 1.08"], "charges_e": ["Co +0.37"], "dipole_D": 0.03, "symmetry_number": 4}, "HCOOH": {"spin": "singlet", "reacting_bonds": ["H–O 0.97 Å, order 0.95"], "dipole_D": 1.52, "symmetry_number": 1}, "Co(Me-amd)(HCOO)": {"spin": "quartet", "other_spins_over_it_kJ_mol": {"doublet": {"ωB97M-V": 40.6, "PW6B95-D3(BJ)": 34.5, "PBE0-D3(BJ)": 43.5, "r²SCAN-D4": 14.7}}, "reacting_bonds": ["Co–O 2.08 Å, order 0.45; summed over that group's 2 donor atoms, 0.91"], "charges_e": ["Co +0.43"], "dipole_D": 3.47, "symmetry_number": 2}, "HMe-amd": {"spin": "singlet", "reacting_bonds": ["H–N 1.00 Å, order 0.97"], "dipole_D": 2.53, "symmetry_number": 1}}, "reaction_enthalpy_at_298_K_kJ_mol": {"ωB97M-V": -28.8, "PW6B95-D3(BJ)": -27.9, "PBE0-D3(BJ)": -23.4, "r²SCAN-D4": -25.3, "range": "5.4 kJ/mol, 20% of their mean size", "signs": "agree"}, "of_which_zero_point_kJ_mol": 3.3, "reaction_entropy_at_298_K_J_mol_K": 18.2, "ωB97M-V_reaction_free_energy_at_1_bar_kJ_mol": {"100 °C": -36.0, "200 °C": -38.5, "300 °C": -41.2, "400 °C": -43.9}, "paths": [{"whole_spin": "quartet", "tries": 80, "path": "The lowest found. A lower one may exist.", "stages": [{"no_barrier": "On the potential the free reactants can fall together into the products' complex with no barrier. ωB97X-D3(BJ) single points at 28 places on that approach, from +5 to -145 kJ/mol over those molecules in their lowest spins, show none over 4 kJ/mol, though one between two of them wouldn't show, and that functional and basis tend to bind more than ωB97M-V does."}], "lowest_complexes_found": [{"what": "the products' complex", "enthalpy_over_the_free_reactants_at_298_K_kJ_mol": {"ωB97M-V": -129.8, "PW6B95-D3(BJ)": -125.7, "PBE0-D3(BJ)": -130.9, "r²SCAN-D4": -132.8, "range": "7.1 kJ/mol, 5% of their mean size", "signs": "agree"}, "entropy_at_298_K_J_mol_K": -157.5, "parting": ["Co–N 2.03 Å, order 0.47", "H–O 1.78 Å, order 0.10"], "forming": ["Co–O 1.99 Å, order 0.48; summed over that group's 2 donor atoms, 0.61", "H–N 1.02 Å, order 0.94"], "charge_on_the_first_reactants_atoms_e": 0.27, "spin_on_them": 2.91}, {"what": "the reactants' complex", "enthalpy_over_the_free_reactants_at_298_K_kJ_mol": {"ωB97M-V": -45.4, "PW6B95-D3(BJ)": -40.7, "PBE0-D3(BJ)": -47.2, "r²SCAN-D4": -49.9, "range": "9.2 kJ/mol, 20% of their mean size", "signs": "agree"}, "entropy_at_298_K_J_mol_K": -152.6, "parting": ["Co–N 2.03 Å, order 0.52; summed over that group's 2 donor atoms, 0.99", "H–O 1.01 Å, order 0.88"], "forming": ["Co–O 3.40 Å, order 0.00", "H–N 1.73 Å, order 0.08"], "charge_on_the_first_reactants_atoms_e": 0.1, "spin_on_them": 3.0}]}], "rates": {"no_saddle": "The methods enter only by the reaction's free energy, so their agreement says nothing of the rate's error.", "°C": [100, 200, 300, 400], "log10_rate_constant_cm3_per_molecule_and_s": {"hard spheres": [-9.4, -9.4, -9.4, -9.3]}, "ωB97M-V_log10_chance_per_collision": [0.0, 0.0, 0.0, 0.0], "ωB97M-V_limited_at_300_°C_by": "the reactants' meeting, so this is only a ceiling, and the need to line up can make the real rate far lower"}, "run_times": ["search over shapes, conformers and spins, with the learned potential OrbMol-v2 (31 atoms): 229 s on 16 vCPUs (AMD EPYC).", "ωB97X-D3(BJ) relaxations and vibrations, and single points in four functionals, in PySCF (31 atoms): 16,410 s on 16 vCPUs (AMD EPYC).", "search over shapes, conformers and spins, with the learned potential OrbMol-v2, 3 runs (5 to 20 atoms): 21 to 104 s each on 4 vCPUs (AMD EPYC, Intel Xeon).", "ωB97X-D3(BJ) relaxations and vibrations, and single points in four functionals, in PySCF (5 atoms): 63 s on 4 vCPUs (AMD EPYC).", "ωB97X-D3(BJ) relaxations and vibrations, and single points in four functionals, in PySCF, 2 runs (16 to 20 atoms): 518 to 12,009 s each on 8 vCPUs (Intel Xeon).", "search for a reaction's path, with the learned potential OrbMol-v2 (36 atoms): 2,461 s on 16 vCPUs (AMD EPYC).", "ωB97X-D3(BJ) single points along a path, in PySCF (36 atoms): 11,257 s on 32 vCPUs (AMD EPYC).", "ωB97X-D3(BJ) relaxation of a complex, its vibrations, and single points in four functionals, in PySCF, 2 runs (36 atoms): 15,525 to 19,595 s each on 32 vCPUs (Intel Xeon)."]}